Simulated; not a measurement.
{"series": "Thermal ALD on ScSi(010) from Sc(Me-amd)3", "what_changes": "the co-reactant", "about": "These values are gathered from the members' own records, and the series may have further members that aren't given here. A pair of members is compared in the methods that have both. The methods disagree on it if two put it in opposite orders, each by more than any stated margin, and it's otherwise too close to tell if one is within that margin. Signs are counted likewise. A percentage is null where the mean size is within the margin. Agreement between methods doesn't show that they're right.", "quantities": [{"quantity": "the width of the film's window of self-limited growth up to 400 °C, in K (25 for each temperature in it)", "methods_and_checks": ["Our own mean-field simulations of thermal ALD on one face of the film, every 25 °C from 50 to 650 °C, with rate constants from plane-wave DFT: rev-vdW-DF2's structures and vibrations, and each functional's single points. Doses are 10 Pa of the precursor for 2 s and 100 Pa of each co-reactant for 10 s. optB88-vdW is close kin to rev-vdW-DF2, and RPBE has no dispersion, which can give a molecule a false barrier to landing. The model has only the film's own surface and buries free carbon only where a quantity says so, so it can miss the decomposition that ends a real window. It assumes that by-products never return, so that an uphill cycle can run, that a dose of Si or B limits itself, and that just one layer of a compound film can react in a cycle, and mixes freely. It also assumes that H and a co-reactant's own species don't crowd the precursor's, though in DFT's layers they do. Many windows rest on that, so a note gives rev-vdW-DF2's value with shared crowding where it differs. Each cycle has its own list of steps, whose choice can change a carbon-bearing precursor's growth hundreds of times, and decide whether there is any. A full layer can jam, since a step's products need their whole size in it, which can give a false lack of growth. Growth can be very sensitive to those sizes: making one residue 7% smaller cut one cycle's a hundredfold, and giving fragments that differ only in H their own sizes, in place of one, moved some onsets by over 200 K, in several functionals alike. Growth counts as the film's where it's near its composition, the precursor doesn't go on depositing with its residues, and no one foreign solid stays favoured, with over one atom a nm² of its foreign elements on the face, through all the doses (in unlimited growth, the precursor's) of the last cycle, or of most of the last ones where they swing. One usually is after some dose, so a real film may be impure. Growth doesn't count as self-limited where a longer dose of the precursor, or of a co-reactant with Al or Zn, was found to raise the deposit steeply, to several layers. All four functionals put every checked deposition from a halide, a carbonyl or RuO4 too far uphill, by about half of its enthalpy's mean size, so a lack of growth, or etching, may be false even where they agree. This model missed our pass mark against published processes (70% of each outcome right, and temperatures within 50 K, better than guessing their median and 75% in order). So did an earlier version, whose cases guided its changes. It ran at its own doses, on flat faces, and is fitted to no case, but wasn't built blind to any. Growth counted, self-limited or not, at any temperature that the paper tried, unless one foreign solid stayed favoured. The figures are rev-vdW-DF2's. Its new cases are too few for a pass. Of 6 processes that grew the metal, it grew it in 3, but all of those are just old cases with one more dose. In 6 that grew an oxide or a nitride, it grew no metal, but nothing else either. For 7 precursors, its temperatures of decomposition were a mean 219 K from the published ones (42% of the absolute temperature; +162 K with its sign), or 120 K (23%; +40 K) if their carbon can become graphite, against 85 K for guessing their median. Many of the published ones are only upper bounds, and one is disputed. On the old cases, which are no test of the changes, it grew the metal in 19 of the 24 that did (RPBE in 4, and rev-vdW-DF2 in 2 if every adsorbate crowds every other), and wrongly in 3 of the 11 that didn't. It was off by 78 K (16%; +58 K) in 18 lowest reported temperatures of growth, against 47 K for guessing, and by 267 K (50%; +255 K) in 8 of decomposition, or 126 K (24%; +37 K) with graphite, against 86 K. Temperatures outside 50 to 650 °C count as those ends, and without graphite 9 of the 15 precursors didn't decompose below 650 °C. Most of the processes that grew the metal burn the ligands of Ru, Rh or Ir, and none confirms the model's growth from a chloride, or of a silicide or an aluminide. The model also missed our pass mark on published processes for Co, Cu, Ni, Pt, W and four nitrides, with no silicide or aluminide among them. They were listed beforehand, but the model was then changed after runs on closely related cycles, and a few weren't calculated. In rev-vdW-DF2 it grew the metal in 13 of 15 that did (7 if every adsorbate crowds every other, and 4 in RPBE), though two of those were only a Cu precursor's own decomposition. The count stayed at 13 until more of nitrogen's steps were added, which made it 14, but that came after these results had been seen, so the gain is no test. It grew the metal in just 2 of 12 more that had been set aside as poorer tests. It grew a conducting nitride in 2 of 10 that did, and only from 450 °C. Of 28 that gave an oxide, another nitride or nothing, it wrongly grew the conductor in 11 (4 with that crowding), and nothing in 14. With O₂ or O₃ as the only co-reactant, all 12 processes of Co, Cu, Ni and W really gave oxides, but it gave the metal in 7. It was off by a mean 122 K (23% of the absolute temperature; +89 K with its sign) in 11 lowest reported temperatures of growth, most of all on the nitrides, against 79 K for guessing their median. In 11 temperatures of decomposition, many only bounds and none on Cu or Ni, it was off by 264 K (51%; +264 K), or 135 K (26%; +84 K) with graphite, against 66 K. Those figures count as 650 °C the 2 that didn't grow below that, and the 7 that didn't decompose (1 with graphite)."], "members": [{"member": "Si2Cl6 and then H2", "note": "The precursor's carbon has no sink in the model's main runs, so any that stays shuts the face, and limits the growth by assumption. A lack of deposition by the precursor alone, or a window's upper end, is therefore no sign that it's stable. In the other limit, if its carbon can also become graphite with no barrier, which may be too easy, the precursor alone first goes on depositing at 475 °C in rev-vdW-DF2. Only bare C atoms and chains become graphite, so any other fragments can jam the face, and delay that by over 100 K. Near or below the simulated amounts of N*, DFT's layers rebuild the face or react, so their saturation is unsure, and a real face may go on reacting.", "rev-vdW-DF2": 0.0, "r²SCAN+rVV10": 0.0, "optB88-vdW": 0.0, "RPBE": 0.0}, {"member": "Si2H6", "note": "The precursor's carbon has no sink in the model's main runs, so any that stays shuts the face, and limits the growth by assumption. A lack of deposition by the precursor alone, or a window's upper end, is therefore no sign that it's stable. In the other limit, if its carbon can also become graphite with no barrier, which may be too easy, the precursor alone first goes on depositing at 475 °C in rev-vdW-DF2. Only bare C atoms and chains become graphite, so any other fragments can jam the face, and delay that by over 100 K.", "rev-vdW-DF2": 0.0, "r²SCAN+rVV10": 0.0, "optB88-vdW": 0.0, "RPBE": 0.0}, {"member": "Si3H8", "note": "The precursor's carbon has no sink in the model's main runs, so any that stays shuts the face, and limits the growth by assumption. A lack of deposition by the precursor alone, or a window's upper end, is therefore no sign that it's stable. In the other limit, if its carbon can also become graphite with no barrier, which may be too easy, the precursor alone first goes on depositing at 475 °C in rev-vdW-DF2. Only bare C atoms and chains become graphite, so any other fragments can jam the face, and delay that by over 100 K.", "rev-vdW-DF2": 0.0, "r²SCAN+rVV10": 0.0, "optB88-vdW": 0.0, "RPBE": 0.0}, {"member": "SiCl4 and then H2", "note": "The precursor's carbon has no sink in the model's main runs, so any that stays shuts the face, and limits the growth by assumption. A lack of deposition by the precursor alone, or a window's upper end, is therefore no sign that it's stable. In the other limit, if its carbon can also become graphite with no barrier, which may be too easy, the precursor alone first goes on depositing at 475 °C in rev-vdW-DF2. Only bare C atoms and chains become graphite, so any other fragments can jam the face, and delay that by over 100 K. Near or below the simulated amounts of Cl* and N*, DFT's layers rebuild the face or react, so their saturation is unsure, and a real face may go on reacting.", "rev-vdW-DF2": 0.0, "r²SCAN+rVV10": 0.0, "optB88-vdW": 0.0, "RPBE": 0.0}, {"member": "SiH2Cl2", "note": "The precursor's carbon has no sink in the model's main runs, so any that stays shuts the face, and limits the growth by assumption. A lack of deposition by the precursor alone, or a window's upper end, is therefore no sign that it's stable. In the other limit, if its carbon can also become graphite with no barrier, which may be too easy, the precursor alone first goes on depositing at 475 °C in rev-vdW-DF2. Only bare C atoms and chains become graphite, so any other fragments can jam the face, and delay that by over 100 K.", "rev-vdW-DF2": 0.0, "r²SCAN+rVV10": 0.0, "optB88-vdW": 0.0, "RPBE": 0.0}, {"member": "SiH2I2", "note": "The precursor's carbon has no sink in the model's main runs, so any that stays shuts the face, and limits the growth by assumption. A lack of deposition by the precursor alone, or a window's upper end, is therefore no sign that it's stable. In the other limit, if its carbon can also become graphite with no barrier, which may be too easy, the precursor alone first goes on depositing at 475 °C in rev-vdW-DF2. Only bare C atoms and chains become graphite, so any other fragments can jam the face, and delay that by over 100 K. ", "rev-vdW-DF2": 0.0, "r²SCAN+rVV10": 0.0, "optB88-vdW": 0.0, "RPBE": 0.0}, {"member": "SiH3CH3", "note": "The precursor's carbon has no sink in the model's main runs, so any that stays shuts the face, and limits the growth by assumption. A lack of deposition by the precursor alone, or a window's upper end, is therefore no sign that it's stable. In the other limit, if its carbon can also become graphite with no barrier, which may be too easy, the precursor alone first goes on depositing at 475 °C in rev-vdW-DF2. Only bare C atoms and chains become graphite, so any other fragments can jam the face, and delay that by over 100 K.", "rev-vdW-DF2": 0.0, "r²SCAN+rVV10": 0.0, "optB88-vdW": 0.0, "RPBE": 0.0}, {"member": "SiH3Cl", "note": "The precursor's carbon has no sink in the model's main runs, so any that stays shuts the face, and limits the growth by assumption. A lack of deposition by the precursor alone, or a window's upper end, is therefore no sign that it's stable. In the other limit, if its carbon can also become graphite with no barrier, which may be too easy, the precursor alone first goes on depositing at 475 °C in rev-vdW-DF2. Only bare C atoms and chains become graphite, so any other fragments can jam the face, and delay that by over 100 K.", "rev-vdW-DF2": 0.0, "r²SCAN+rVV10": 0.0, "optB88-vdW": 0.0, "RPBE": 0.0}, {"member": "SiH3N(CH3)2", "note": "The precursor's carbon has no sink in the model's main runs, so any that stays shuts the face, and limits the growth by assumption. A lack of deposition by the precursor alone, or a window's upper end, is therefore no sign that it's stable. In the other limit, if its carbon can also become graphite with no barrier, which may be too easy, the precursor alone first goes on depositing at 475 °C in rev-vdW-DF2. Only bare C atoms and chains become graphite, so any other fragments can jam the face, and delay that by over 100 K.", "rev-vdW-DF2": 0.0, "r²SCAN+rVV10": 0.0, "optB88-vdW": 0.0, "RPBE": 0.0}, {"member": "SiH4", "note": "The precursor's carbon has no sink in the model's main runs, so any that stays shuts the face, and limits the growth by assumption. A lack of deposition by the precursor alone, or a window's upper end, is therefore no sign that it's stable. In the other limit, if its carbon can also become graphite with no barrier, which may be too easy, the precursor alone first goes on depositing at 475 °C in rev-vdW-DF2. Only bare C atoms and chains become graphite, so any other fragments can jam the face, and delay that by over 100 K.", "rev-vdW-DF2": 0.0, "r²SCAN+rVV10": 0.0, "optB88-vdW": 0.0, "RPBE": 0.0}, {"member": "SiH4 and then H2", "note": "The precursor's carbon has no sink in the model's main runs, so any that stays shuts the face, and limits the growth by assumption. A lack of deposition by the precursor alone, or a window's upper end, is therefore no sign that it's stable. In the other limit, if its carbon can also become graphite with no barrier, which may be too easy, the precursor alone first goes on depositing at 475 °C in rev-vdW-DF2. Only bare C atoms and chains become graphite, so any other fragments can jam the face, and delay that by over 100 K. Near or below the simulated amounts of N*, DFT's layers rebuild the face or react, so their saturation is unsure, and a real face may go on reacting.", "rev-vdW-DF2": 0.0, "r²SCAN+rVV10": 0.0, "optB88-vdW": 0.0, "RPBE": 0.0}, {"member": "SiHCl3 and then H2", "note": "The precursor's carbon has no sink in the model's main runs, so any that stays shuts the face, and limits the growth by assumption. A lack of deposition by the precursor alone, or a window's upper end, is therefore no sign that it's stable. In the other limit, if its carbon can also become graphite with no barrier, which may be too easy, the precursor alone first goes on depositing at 475 °C in rev-vdW-DF2. Only bare C atoms and chains become graphite, so any other fragments can jam the face, and delay that by over 100 K. Near or below the simulated amounts of N*, DFT's layers rebuild the face or react, so their saturation is unsure, and a real face may go on reacting.", "rev-vdW-DF2": 0.0, "r²SCAN+rVV10": 0.0, "optB88-vdW": 0.0, "RPBE": 0.0}], "agreement": {"margin": 25.0, "all methods but RPBE": {"on_each_member's_sign": {"agree": 0, "disagree": 0, "too_close_to_tell": 12}, "on_each_pair's_order": {"agree": 0, "disagree": 0, "too_close_to_tell": 66}}, "all methods": {"on_each_member's_sign": {"agree": 0, "disagree": 0, "too_close_to_tell": 12}, "on_each_pair's_order": {"agree": 0, "disagree": 0, "too_close_to_tell": 66}}, "r²SCAN+rVV10 against rev-vdW-DF2": {"on_each_member's_sign": {"agree": 0, "disagree": 0, "too_close_to_tell": 12}, "on_each_pair's_order": {"agree": 0, "disagree": 0, "too_close_to_tell": 66}, "mean_difference": 0.0, "mean_absolute_difference_as_percent_of_the_mean_size": null, "mean_absolute_difference_in_changes_between_members_as_percent_of_their_mean_size": null}, "optB88-vdW against rev-vdW-DF2": {"on_each_member's_sign": {"agree": 0, "disagree": 0, "too_close_to_tell": 12}, "on_each_pair's_order": {"agree": 0, "disagree": 0, "too_close_to_tell": 66}, "mean_difference": 0.0, "mean_absolute_difference_as_percent_of_the_mean_size": null, "mean_absolute_difference_in_changes_between_members_as_percent_of_their_mean_size": null}, "RPBE against rev-vdW-DF2": {"on_each_member's_sign": {"agree": 0, "disagree": 0, "too_close_to_tell": 12}, "on_each_pair's_order": {"agree": 0, "disagree": 0, "too_close_to_tell": 66}, "mean_difference": 0.0, "mean_absolute_difference_as_percent_of_the_mean_size": null, "mean_absolute_difference_in_changes_between_members_as_percent_of_their_mean_size": null}}}]}